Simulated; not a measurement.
{"series": "Local modes of C on a site of As paired with another defect, in zinc-blende BAs", "what_changes": "the partner, with the pair's charge", "about": "These values are gathered from the members' own records, and the series may have further members that aren't given here. A pair of members is compared in the methods that have both. The methods disagree on it if two put it in opposite orders, each by more than any stated margin, and it's otherwise too close to tell if one is within that margin. Signs are counted likewise. A percentage is null where the mean size is within the margin. Agreement between methods doesn't show that they're right.", "quantities": [{"quantity": "the harmonic wavenumber of the highest local vibrational mode of the defect's light atoms and their neighbours, in cm⁻¹", "methods_and_checks": ["Plane-wave PAW DFT in VASP, by finite displacements, in cells of 64 to 224 sites. Each method relaxes the defect itself, on one fixed lattice. A mode counts as local only outside the host's phonon bands, so a defect with none may still vibrate faster than one whose mode lies in a gap between them. Another method's value is for the mode that is highest in r²SCAN, though it may not be that method's own highest. It's r²SCAN's value times their ratio, which may be from a smaller cell or fewer k-points. A small v is a vacancy. For modes of heavier atoms, r²SCAN passed a check against 45 measured lines in semiconductors, with none in an oxide. It found no mode for one. Its harmonic values of the rest were 2.0% off on average and 9% at worst, and its changes between defects in one host were 8% off, with the right sign in 269 of the 270 that were over 3%. HSE06 was about 2% off, and PBEsol and RPBE 3 to 4% too low."], "members": [{"member": "C_As–v_B(-1)", "note": "In r²SCAN it lies 19% above the host's phonon bands. The light atom with the largest share is C (61%), which is nearest to B at 1.63 Å and B at 1.63 Å. Its spin is undecided.", "r²SCAN": 869.0, "HSE06": 885.0, "PBEsol": 887.0, "RPBE": 884.0}, {"member": "C_As–v_B(0)", "note": "In r²SCAN it lies 21% above the host's phonon bands. The light atom with the largest share is C (60%), which is nearest to B at 1.63 Å and B at 1.63 Å. Its spin is undecided. A small gap between its levels may soften it.", "r²SCAN": 883.0, "HSE06": 899.0, "PBEsol": 892.0, "RPBE": 892.0}, {"member": "C_As–C_As(0)", "note": "In r²SCAN it lies 30% above the host's phonon bands. The light atom with the largest share is C (55%), which is nearest to B at 1.59 Å and B at 1.73 Å. Its form may be metastable in r²SCAN. A small gap between its levels may soften it.", "r²SCAN": 948.0, "HSE06": 975.0, "PBEsol": 938.0, "RPBE": 941.0}, {"member": "C_As–Si_B(0)", "note": "In r²SCAN it lies 9% above the host's phonon bands. The light atom with the largest share is C (68%), which is nearest to B at 1.72 Å and B at 1.72 Å.", "r²SCAN": 797.0, "HSE06": 811.0, "PBEsol": 773.0, "RPBE": 785.0}, {"member": "As_B–C_As(-1)", "note": "In r²SCAN it lies 16% above the host's phonon bands. The light atom with the largest share is C (59%), which is nearest to B at 1.64 Å and B at 1.64 Å. It's sensitive to the cell's size.", "r²SCAN": 845.0, "PBEsol": 855.0, "RPBE": 859.0}], "agreement": {"margin": 10.0, "all methods": {"on_each_member's_sign": {"agree": 5, "disagree": 0}, "on_each_pair's_order": {"agree": 9, "disagree": 0, "too_close_to_tell": 1}}, "PBEsol against r²SCAN": {"on_each_member's_sign": {"agree": 5, "disagree": 0}, "on_each_pair's_order": {"agree": 9, "disagree": 0, "too_close_to_tell": 1}, "mean_difference": 0.6, "mean_absolute_difference_as_percent_of_the_mean_size": 1.6, "mean_absolute_difference_in_changes_between_members_as_percent_of_their_mean_size": 30.6}, "RPBE against r²SCAN": {"on_each_member's_sign": {"agree": 5, "disagree": 0}, "on_each_pair's_order": {"agree": 9, "disagree": 0, "too_close_to_tell": 1}, "mean_difference": 3.8, "mean_absolute_difference_as_percent_of_the_mean_size": 1.3, "mean_absolute_difference_in_changes_between_members_as_percent_of_their_mean_size": 22.1}, "HSE06 against r²SCAN": {"on_each_member's_sign": {"agree": 4, "disagree": 0}, "on_each_pair's_order": {"agree": 6, "disagree": 0}, "mean_difference": 18.2, "mean_absolute_difference_as_percent_of_the_mean_size": 2.1, "mean_absolute_difference_in_changes_between_members_as_percent_of_their_mean_size": 8.4}}}]}